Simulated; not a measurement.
{"formula": "MgIn4", "space_group": "P4/mmm", "property": "orbital make-up of the electronic states", "method": {"name": "r²SCAN, with Löwdin's projections of the states", "program": "our DFT code", "known_error": "In our tests on 61 crystals, our DFT code and VASP agreed within 0.05 eV on a centre and 1 point on a share nine times in ten, but another choice of orbitals often changes a share by 10 to 60% of itself, and typically moves a centre by 0.1 eV, or by 0.3 for an early metal's d and 0.7 for a metal's p."}, "notes": ["Our DFT code projects the states on free atoms' orbitals, made orthogonal by Löwdin's method, and our own script averages over energy, so counts and shares are approximate.", "A shell's centre is the mean energy of the middle 80% of its filled states, over all its element's atoms, and its marks are the means around their 10% and 90% points. Its count includes its share of the bonds, so a formally empty shell has one too.", "Energies are from the Fermi level, and states are counted down to −17 eV. A shell may have gaps between its marks, so its centre is a mean and needn't be a level. Weight in a distant band can pull a mark far out, and the centre too.", "Densities of states are of both spins, and are converged to about 5%, except beside narrow peaks and in dips. Those at the Fermi level are averaged over about 0.1 eV, so beside a steep edge they take in its tail.", "The rest of the states lies in shells that aren't named, such as most elements' outer s, or in no orbital, as between the atoms. Most metals' empty p shells aren't projected on, so their neighbours' counts and shares take in part of that weight.", "These states are calculated without spin–orbit coupling, which would split In 5p."], "structure": {"cell": {"a": 4.559, "c": 23.765}, "sites": [["Mg", "2g", 0, 0, 0.2047], ["Mg", "2g", 0, 0, 0.4017], ["In", "1a", 0, 0, 0], ["In", "1c", 0.5, 0.5, 0], ["In", "2e", 0, 0.5, 0.5], ["In", "2h", 0.5, 0.5, 0.2049], ["In", "2h", 0.5, 0.5, 0.4017], ["In", "4i", 0, 0.5, 0.106], ["In", "4i", 0, 0.5, 0.3029]], "relaxed_in": "r²SCAN", "starting_structure": "a guess, made by putting other elements into another crystal's structure, and relaxing or resizing it with learned potentials"}, "values": {"filled_shells": {"In 5s": {"electrons_per_atom": 1.3, "centre_eV": -4.82, "lower_mark_eV": -8.6, "upper_mark_eV": -1.0}, "In 5p": {"electrons_per_atom": 2.0, "centre_eV": -3.49, "lower_mark_eV": -7.6, "upper_mark_eV": -0.6}}, "states_at_the_fermi_level_per_eV_per_atom": 0.38, "mean_states_per_eV_per_atom_in_ranges_from_the_fermi_level": {"−1.5 to 0 eV": 0.4, "−0.3 to 0 eV": 0.4, "0 to 0.3 eV": 0.4, "0 to 1.5 eV": 0.44}, "shares_at_the_fermi_level_percent": {"In 5p": 62, "In 5s": 27, "the rest": 12}, "states_at_the_fermi_level_per_eV_per_atom_of_its_element": {"In 5s": 0.13, "In 5p": 0.3}}, "ground_state": {"method": "r²SCAN", "program": "our DFT code", "energy_above_hull_meV_per_atom": 20, "magnetic_order": "none"}, "notes_on_the_results": {"notes": ["Within 1.5 eV of the Fermi level the density of states, per eV and atom and averaged over about 0.1 eV, is highest (0.49) at +0.70 eV. Within 1.5 eV of the Fermi level it is lowest (0.35) at −1.25 eV."]}, "run_times": {"this_property": ["Our DFT code, r²SCAN single point with density of states (20 atoms, 192 k-points, 675-point k-mesh for the density of states): 52 s on 16 vCPUs (AMD EPYC)."]}}